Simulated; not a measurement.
{"property": "how strain changes a point defect's energies", "host": "wurtzite AlN", "formula": "AlN", "defect": "Se on a site of N", "symbol": "Se_N", "method": "Plane-wave PAW DFT, in a supercell of 300 sites with one k-point at Γ, Gaussian smearing of 0.01 eV and no symmetry, at 0 K and without vibrations, dispersion or spin–orbit coupling. Each charge starts from its own lowest site, structure and spin, which a search of many sites, rebonded shapes and random moves had found in r²SCAN and HSE06, without strain. HSE06 relaxed the atoms to 0.005 eV/Å without strain, and to 0.01 at each strain of the series. DD-r²SCAN and r²SCAN each moved the atoms again, without strain. Each method has its own lattice and elastic constants, and its cutoff's middle is 510 eV in HSE06, 570 eV in DD-r²SCAN and 570 eV in r²SCAN. DD-r²SCAN is a dielectric-dependent global hybrid on r²SCAN, whose 23.6% of exact exchange is the inverse of r²SCAN's optical permittivity. G₀W₀ gives only the slope of the host's gap, on r²SCAN's orbitals and lattice and among 6×6×2 k-points, and warned that its gap or screening isn't converged. Each relaxed cell was searched for lower electronic states, with an open shell's net spin held. A strained one starts from the unstrained structure and magnetic order, so another form may come lower under strain. Dipoles come from the stress less the perfect supercell's, averaged over the defect's own symmetry. Charged formation energies have Kumagai and Oba's correction, with r²SCAN's static permittivity and its slope in the strain. Their dipoles take the band edge's own slope, in place of the program's estimated offset.", "known_error": "Against measurements, and as a share of their mean size, HSE06 missed the volumes of 12 dopants in Si, Ge, GaAs and diamond by 20% on average, the pressure shifts of 16 levels in Si, Ge, GaAs and InP by 19%, and the traceless dipoles of 6 defects in Si and diamond by 26%, with every clear sign right. Most of those levels' shifts are largely the band's own. No other host was checked, and so no oxide or nitride.", "definitions": "Strain and stress are positive in tension. The conventional cell's a lies along x and its b in the plane of x and y, and tensors are listed as xx, yy, zz, yz, xz and xy. The elastic dipole is minus the formation energy's slope in the strain, with the atoms' chemical potentials fixed. The relaxation volume is that energy's slope in the pressure, where 1 Å³ is 6.24 meV/GPa. It's the crystal's change of volume at a fixed number of sites. An atom's listed neighbours are only its nearest, and may leave out bonds that are over about a tenth longer. A charged defect's values depend on where its electrons go, and have the Fermi level tied to the valence band's top unless they name the conduction band. Where a strain splits either edge, dipoles and slopes take its mean, while the series takes the highest valence state and the lowest conduction one. Under biaxial strain the crystal is a film on the named plane with a free face, and under uniaxial stress a bar along the named direction with free sides, both by linear elasticity. Slopes are for the printed orientation under each equivalent plane or direction. The series takes at each sign the one that lowers the energy most, as if the defect could turn. Each charge is oriented and turned by itself, so the difference of two charges' printed slopes needn't be a level's. The values hold only for the printed form and its copies under the host's symmetry. Any form on an unlike site or along an unlike bond (basal instead of along c, or the reverse) wasn't strained, though it can lie close in energy and have slopes of the other sign.", "notes": [], "host_crystal": {"space_group": "P6_3mc", "a_b_c_Å": {"HSE06": [3.105, 3.105, 4.968], "DD-r²SCAN": [3.094, 3.094, 4.951], "r²SCAN": [3.107, 3.107, 4.979]}, "volume_per_atom_Å3": {"HSE06": 10.37, "DD-r²SCAN": 10.26, "r²SCAN": 10.41}, "bulk_modulus_GPa": {"HSE06": 212, "DD-r²SCAN": 220, "r²SCAN": 210}, "elastic_constants_in_HSE06_GPa": {"C11": 406, "C12": 140, "C13": 110, "C33": 381, "C44": 123, "C66": 133}, "band_gap_eV": {"HSE06": 5.62, "DD-r²SCAN": 6.79, "r²SCAN": 4.91}, "gap_under_pressure_meV_per_GPa": {"HSE06": 43.7, "DD-r²SCAN": 43.8, "r²SCAN": 42.1, "G₀W₀": 47.5}, "dipole_to_add_per_unit_charge_for_the_conduction_band_in_HSE06_eV": [12.2, 12.2, 4.4, 0.0, 0.0, 0.0]}, "states": [{"charge": 1, "net_spin_μB": 0, "structure_in_HSE06": {"point_group_within_0.1_Å": "3m", "in_words": "One Se has 4 Al at 2.28 to 2.34 Å, and lies on a site of N, which in the perfect crystal has 4 neighbours at a mean 1.89 Å. The host's other largest moves are Al by 0.54 Å, Al by 0.36 Å, Al by 0.36 Å and Al by 0.36 Å.", "nearest_atoms_Å": ["Se 0.00 0.00 0.00", "Al 0.00 -2.13 0.81", "Al 1.84 1.06 0.81", "Al -1.84 1.06 0.81", "Al 0.00 0.00 -2.34"]}, "Bader_charges_and_volumes_in_HSE06": "Se -1.66 e and 25.0 Å³; the perfect host's Al +2.48 e and 3.7 Å³; the perfect host's N -2.48 e and 17.0 Å³", "elastic_dipole_eV": {"HSE06": [18.0, 18.0, 25.1, 0.0, 0.0, 0.0], "DD-r²SCAN": [18.7, 18.7, 25.8, 0.0, 0.0, 0.0], "r²SCAN": [18.2, 18.2, 25.3, 0.0, 0.0, 0.0]}, "relaxation_volume_Å3": {"HSE06": 15.6, "DD-r²SCAN": 15.5, "r²SCAN": 15.9}, "relaxation_volume_with_the_Fermi_level_at_the_conduction_band_Å3": {"HSE06": 22.6, "DD-r²SCAN": 22.5, "r²SCAN": 22.7}, "slopes_of_the_formation_energy": {"meV_per_%_of_biaxial_strain": {"(0 0 1)": {"HSE06": -215, "DD-r²SCAN": -228, "r²SCAN": -224}}, "meV_per_%_of_strain_under_uniaxial_stress": {"[1 0 0], [1 1 0], [0 1 0]": {"HSE06": -76, "DD-r²SCAN": -81, "r²SCAN": -80}}}}, {"charge": 0, "net_spin_μB": 1, "structure_in_HSE06": {"point_group_within_0.04_Å": "m", "in_words": "One Se has 4 Al at 2.28 to 2.36 Å, and lies on a site of N, which in the perfect crystal has 4 neighbours at a mean 1.89 Å. The host's other largest moves are Al by 0.57 Å, Al by 0.46 Å, Al by 0.33 Å and Al by 0.33 Å. The largest moments, in μB, are 0.23 on Al.", "nearest_atoms_Å": ["Se 0.00 0.00 0.00", "Al 0.09 -2.15 0.73", "Al 1.91 1.00 0.73", "Al 0.08 -0.05 -2.33", "Al -1.93 1.11 0.80"]}, "Bader_charges_and_volumes_in_HSE06": "Se -1.65 e and 25.1 Å³", "elastic_dipole_eV": {"HSE06": [23.5, 22.6, 25.0, 0.3, -0.5, -0.7], "DD-r²SCAN": [24.1, 23.2, 25.8, 0.3, -0.5, -0.8], "r²SCAN": [23.5, 22.7, 25.2, 0.3, -0.5, -0.7]}, "relaxation_volume_Å3": {"HSE06": 18.0, "DD-r²SCAN": 17.8, "r²SCAN": 18.3}, "slopes_of_the_formation_energy": {"meV_per_%_of_biaxial_strain": {"(0 0 1)": {"HSE06": -317, "DD-r²SCAN": -328, "r²SCAN": -323}}, "meV_per_%_of_strain_under_uniaxial_stress": {"[1 0 0], [0 1 0]": {"HSE06": -118, "DD-r²SCAN": -123, "r²SCAN": -120}, "[1 1 0]": {"HSE06": -102, "DD-r²SCAN": -105, "r²SCAN": -105}}}}], "levels": [{"transition": "(+1/0)", "above_the_valence_band_eV": {"HSE06": 5.2, "DD-r²SCAN": 5.74, "r²SCAN": 4.55}, "growth_of_its_distance_from_the_valence_band_meV_per_GPa": {"HSE06": 15, "DD-r²SCAN": 14, "r²SCAN": 14}, "growth_of_its_distance_from_the_conduction_band_meV_per_GPa": {"HSE06": 29, "DD-r²SCAN": 30, "r²SCAN": 28}}], "agreement_of_the_methods": "Each of the defect's volumes and slopes has 3 methods. Of the 10 that aren't close to zero, they agree on every sign, and their range is a median 4% of the largest size. They agree on the order of the charges' volumes.", "series_in_HSE06": {"hydrostatic_pressure": {"volume_change_%": [-1.5, 0.0, 1.5], "pressure_GPa": [3.27, 0.0, -3.08], "band_gap_eV": [5.761, 5.623, 5.485], "charge_+1": {"change_in_formation_energy_meV": [313, 0, -305], "the_same_at_the_conduction_band_meV": [452, 0, -443], "mean_distance_from_Se_to_its_4_nearest_Al_Å": [2.285, 2.294, 2.303]}, "charge_0": {"change_in_formation_energy_meV": [361, 0, -354], "mean_distance_from_Se_to_its_4_nearest_Al_Å": [2.303, 2.313, 2.323]}, "(+1/0)_above_the_valence_band_eV": [5.243, 5.195, 5.147]}, "biaxial_strain_on_(0 0 1)": {"strain_%": [-2.0, -1.0, 0.0, 1.0, 2.0], "stress_GPa": [-10.51, -5.05, 0.0, 4.65, 8.92], "volume_change_per_unit_strain": 1.42, "band_gap_eV": [6.014, 5.84, 5.623, 5.405, 5.189], "rise_of_the_valence_top_beyond_its_mean_slope_meV": [28, -2, 0, -4, -15], "charge_+1": {"change_in_formation_energy_meV": [461, 213, 0, -217, -439], "the_same_at_the_conduction_band_meV": [853, 431, 0, -435, -872], "mean_distance_from_Se_to_its_4_nearest_Al_Å": [2.272, 2.282, 2.294, 2.306, 2.319]}, "charge_0": {"change_in_formation_energy_meV": [627, 315, 0, -318, -640], "mean_distance_from_Se_to_its_4_nearest_Al_Å": [2.288, 2.3, 2.313, 2.326, 2.34]}, "(+1/0)_above_the_valence_band_eV": [5.361, 5.297, 5.195, 5.095, 4.995]}, "uniaxial_stress_along_[1 0 0]_unless_another_is_named": {"strain_%": [-1.0, 0.0, 1.0], "stress_GPa": [-3.53, 0.0, 3.35], "volume_change_per_unit_strain": 0.51, "band_gap_eV": [5.698, 5.623, 5.544], "charge_+1": {"change_in_formation_energy_meV": [75, 0, -78], "the_same_at_the_conduction_band_meV": [150, 0, -157], "mean_distance_from_Se_to_its_4_nearest_Al_Å": [2.29, 2.294, 2.298]}, "charge_0": {"direction": ["[1 1 0]", null, "[1 0 0]"], "change_in_formation_energy_meV": [100, 0, -119], "mean_distance_from_Se_to_its_4_nearest_Al_Å": [2.309, 2.313, 2.318]}, "(+1/0)_above_the_valence_band_eV": [5.221, 5.195, 5.154]}}, "run_times": ["HSE06 relaxation and search for lower states of the perfect supercell, in the DFT code (300 atoms): 30 s on one H100.", "HSE06 relaxation and search for lower states, in the DFT code, 2 runs (300 atoms): 1,176 to 1,304 s each on 16 vCPUs (Intel Xeon).", "HSE06 relaxations and searches for lower states under strain of the perfect supercell, in the DFT code, 4 runs (300 atoms): 50 to 97 s each on one H200.", "HSE06 relaxations and searches for lower states under strain, in the DFT code, 2 runs (300 atoms): 10,958 to 12,611 s each on 16 vCPUs (AMD EPYC 9755, Intel Xeon 6975P-C).", "DD-r²SCAN relaxation and search for lower states of the perfect supercell, in the DFT code (300 atoms): 43 s on one H200.", "DD-r²SCAN relaxation and search for lower states, in the DFT code, 2 runs (300 atoms): 1,066 to 1,536 s each on 16 vCPUs (AMD EPYC).", "r²SCAN relaxation and search for lower states of the perfect supercell, in the DFT code (300 atoms): 66 s on 16 vCPUs (AMD EPYC).", "r²SCAN relaxation and search for lower states, in the DFT code, 2 runs (300 atoms): 76 to 149 s each on 16 vCPUs (AMD EPYC)."]}